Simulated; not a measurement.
{"formula": "Hf4InC3", "space_group": "P6_3/mmc", "property": "plasma frequency and Fermi velocity", "method": {"name": "r²SCAN", "program": "The DFT code and BoltzTraP2 26.3.1", "known_error": "In our tests on 28 metals, its plasma frequencies missed the measured ones by 13% in the median and were mostly too high, most of all in the magnets Fe and FeSn, at 1.7 and 2.6 times the measured."}, "notes": ["BoltzTraP2 interpolated the bands from 588 irreducible k-points. The sums over the Fermi surface are at 300 K, without spin–orbit coupling. The plasma frequency is Drude's, unscreened. All electrons are taken to have one mean free path λ, which isn't calculated. Correlations that make electrons heavier are left out."], "structure": {"cell": {"a": 3.31, "c": 25.389}, "sites": [["Hf", "4e", 0, 0, 0.152], ["Hf", "4f", "1/3", "2/3", 0.0505], ["In", "2c", "1/3", "2/3", 0.25], ["C", "2a", 0, 0, 0], ["C", "4f", "1/3", "2/3", 0.6076]], "relaxed_in": "r²SCAN", "starting_structure": "a guess, made by putting other elements into another crystal's structure, and relaxing or resizing it with learned potentials"}, "values": {"plasma_frequency_eV": 3.3, "rms_fermi_velocity_1e5_m_per_s": 5.92, "resistivity_times_mean_free_path_1e-16_ohm_m2": 27.3, "lowest_plasma_frequency_eV": 1.72, "highest_plasma_frequency_eV": 3.85, "resistivity_times_mean_free_path_along_best_axis_1e-16_ohm_m2": 20.4, "resistivity_times_mean_free_path_along_worst_axis_1e-16_ohm_m2": 85.4}, "ground_state": {"method": "r²SCAN", "program": "dft", "energy_above_hull_meV_per_atom": 0, "magnetic_order": "none"}, "notes_on_the_results": {"notes": ["The plasma frequency is 3.85 eV in the ab plane and 1.72 along c, with a root mean square of 3.30. On their own k-mesh, these sums have 0.18 states per eV and atom at the Fermi level.", "The resistivity times λ is 20.4 × 10⁻¹⁶ Ω m² in the ab plane and 85.4 along c, with a harmonic mean of 27.3."]}, "run_times": {"this_property": ["r²SCAN single point with band energies, 7 runs (16 atoms, 288 k-points): from 14 s (bands at 48 k-points) to 58 s (bands at 588 k-points) on 16 vCPUs, summing to 4.3 min.", "BoltzTraP2, band interpolation and Boltzmann transport, 4 runs (16 atoms, 5 bands): from 6 s (48 irreducible k-points) to 7 s (588 irreducible k-points) on 4 vCPUs (AMD EPYC), summing to 26 s.", "Together these used 70 vCPU-minutes."]}}